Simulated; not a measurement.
{"material": "P4/mmm FeNi(101) on Pnma GeS(100)", "family": "metals on semiconductors and insulators", "design": {"substrate": "GeS", "film": "FeNi", "fit": 1}, "method": "One abrupt interface between two stoichiometric slabs in vacuum, at 0 K, with the film strained to the substrate. Indices are on the axes of each space group's standard setting. Each crystal was relaxed beforehand in r²SCAN+rVV10 in VASP. The learned potential PET-MAD ranked its faces and endings, and with D3 chose the arrangement, and but for magnetic metals and some other magnets set the film's thinning and inner displacements and each slab's far face, which DFT holds as they are. r²SCAN+rVV10 in our DFT code (PAW, 480 eV, dipole correction) relaxed up to 6 Å on each side of the interface, and the same atoms of each slab alone, for up to three pairs of endings. The values are those of the pair with the highest work of separation less the cost of its two cuts, which is the potential's less what the bare slabs gain in DFT. Band edges are those of the unstrained bulk crystals in HSE06, plus any spin–orbit shift from r²SCAN in VASP, lined up by the atoms' potentials in each slab's middle, and followed to the interface along any field there.", "check_against_measurements": {"summary": "The barriers were compared with published measurements on 249 pairs, whatever face was measured and with a pair's two barriers related by its measured gap, and were 0.45 eV off for electrons and 0.53 for holes (root mean square), with the largest misses on wide gaps. Their differences between two substrates under one metal beat predicting none, though for electrons only narrowly without the gaps of over 5 eV, but those between two metals on one substrate didn't: they were 0.44 eV off against 0.38, though 70% of those measured at 0.2 eV or more had the right sign. The works were compared with those of 62 pairs, mostly from liquid drops on ceramics or glass and then raised by 28% (the median by which the solid metals' calculated surface energies exceed their liquids' measured surface tensions), and were 0.76 J/m² too high on average, most of all on nitrides, SiC and diamond, and their differences were worse than predicting none (1.04 against 0.54 J/m²). The dipole is unchecked. Where two metals' barriers were calculated to differ by 0.65 eV or more, the measured difference was typically a third of that, so a ranking of metals is the calculation's, and may not hold in real contacts. The 25 electron barriers that were calculated at 0.6 eV or less, with 1.5 eV or more for holes, were 0.5 eV too low on average. About a fifth of the library was added after this comparison: most of its magnets, ordered alloys and semimetals, every crystal of over 24 atoms, and those with Pr, Nd or a noble gas. Eleven electron barriers with those metals, seven of them Cr's, were then 0.77 eV off, or 0.43 without Cr on BN, which was 2.2 eV too low. Three more were stopped unfinished.", "properties": {"electron barrier": {"bar": "missed, with an error in a change of substrate of 0.63 eV, against a bar of 0.40 and 1.31 for predicting no change", "least_change_taken_as_resolved": "0.65 eV"}, "hole barrier": {"bar": "missed, with an error in a change of substrate of 0.80 eV, against a bar of 0.40 and 1.71 for predicting no change", "least_change_taken_as_resolved": "0.8 eV"}}, "failed": {"a barrier's change between two metals on one substrate": "an error of 0.44 eV, against a bar of 0.40 and 0.38 for predicting no change", "work of separation": "an error in a change of 1.04 J/m², against a bar of 0.45 and 0.54 for predicting no change"}}, "known_limit": "Against measurements of liquid metals on crystals with a gap, this method's works of separation did worse than predicting no change. They are those of ideal, clean faces, and can be many times the measured ones, above all on diamond, SiC and nitrides.", "warnings": ["r²SCAN often makes a magnetic metal's moments too large, as it may FeNi's.", "Nothing tests how far the two crystals would react in time, or whether this interface could be grown. Other faces, endings or oxygen contents can give very different values."], "substrate": {"formula": "GeS", "space_group": "Pnma", "lattice_lengths_A": [10.519, 3.602, 4.409], "face": "(100)", "cells_in_the_ending": 1, "outer_planes_before_relaxing": "GeS, GeS at 2.5 Å", "on_the_relaxed_bare_face": "each element's outermost atom lies at a depth of 0.0 Å for Ge and 0.3 Å for S", "hse06_gap_eV": 1.69, "r2scan_rvv10_gap_without_spin_orbit_coupling_eV": 1.3, "spin_orbit_coupling_included": true, "bare_ionisation_energy_eV": 5.15, "bare_electron_affinity_eV": 3.47}, "film": {"formula": "FeNi", "space_group": "P4/mmm", "lattice_lengths_A": [2.498, 2.498, 3.536], "face": "(101)", "cells_in_the_ending": 1, "outer_planes_before_relaxing": "FeNi, FeNi at 2.0 Å", "on_the_relaxed_bare_face": "each element's outermost atom lies at a depth of 0.0 Å for Fe and 0.1 Å for Ni", "note": "The lattice lengths are the unstrained crystal's, and the bare levels the strained film's.", "bare_work_function_eV": 5.03}, "fit": "3 cells of FeNi(101) on 2 of GeS(100), with [10-1] along [001], in 31.8 Å² and 76 atoms; the film is strained by +1.8% and −3.9% in the plane and +1.1% along its normal", "values": {"electron_barrier_eV": 0.6, "hole_barrier_eV": 1.09, "work_of_separation_J_per_m2": 1.44, "shortest_distance_across_A": 2.28, "interface_dipole_eV": 0.96}, "standard_errors": {}, "definitions": {"electron_barrier_eV": "The substrate's conduction edge less the Fermi level.", "hole_barrier_eV": "The Fermi level less the substrate's valence edge.", "work_of_separation_J_per_m2": "The energy to part the interface into two relaxed slabs, with the film still strained.", "shortest_distance_across_A": "The shortest distance between an atom of the substrate and one of the film.", "interface_dipole_eV": "How far joining raises the film's levels against the substrate's, from where a common vacuum level puts them."}, "search": ["the learned potential PET-MAD, with D3's dispersion, relaxed 32 placings, and has a work of separation of 2.12 J/m² for this one", "GeS ends, before relaxing and in one cell of its face, in GeS, GeS at 2.5 Å", "FeNi ends, before relaxing and in one cell of its face, in FeNi, FeNi at 2.0 Å", "FeNi's (101) is (111) on the fcc-like axes that are often used for it", "the potential has no spin, and was given Cr in place of Fe", "in the search, magnetic FeNi kept its bulk's structure throughout"], "other_endings": [], "bonding": "shortest distance across 2.28 Å (Ni–Ge, the film's atom first); contacts within 1.17 times their covalent radii and 0.7 Å of both atoms' shortest: Ni–Ge 12.6 per nm² at 2.28–2.85 Å, Fe–S 9.4 per nm² at 2.42–2.57 Å, Ni–S 3.1 per nm² at 2.46 Å, Fe–Ge 9.4 per nm² at 2.54–2.94 Å", "magnetism": ["bulk FeNi is ferromagnetic, with 2.9 µB on Fe and 0.7 µB on Ni and 3.5 µB for each formula unit, which came lowest from 10 collinear starts in VASP's r²SCAN before it was relaxed, by 135 meV for each magnetic atom; longer and non-collinear orders weren't tried, and the real crystal's may differ", "in our DFT code's spheres, which differ from VASP's, its magnetic atoms nearest the interface have 2.8 to 2.9 µB on Fe and 0.6 to 0.7 µB on Ni, against 3.1 µB on Fe and 0.8 µB on Ni at the bare face; inside the slab they have 2.9 µB on Fe and 0.7 µB on Ni", "with spins started as in the bulk, the joined cell has 62.7 µB, and its parts 63.8"], "moments_of_the_structures_atoms_bohr_magnetons": [-0.0, 0.0, 0.0, 0.0, 0.0, 0.0, 0.0, 0.0, 0.0, 0.0, 0.0, 0.0, 0.0, 0.0, 0.01, 0.0, 0.01, 0.02, -0.02, -0.01, -0.0, 0.0, 0.0, 0.0, 0.0, 0.0, 0.0, 0.0, 0.0, 0.0, 0.0, 0.0, 0.0, 0.0, 0.0, 0.0, 0.01, 0.02, 0.05, -0.01, 3.06, 0.79, 2.93, 0.79, 2.88, 0.74, 2.86, 0.74, 2.87, 0.77, 2.93, 0.61, 3.06, 0.79, 2.92, 0.79, 2.89, 0.74, 2.89, 0.74, 2.87, 0.77, 2.81, 0.61, 3.06, 0.79, 2.92, 0.79, 2.89, 0.74, 2.89, 0.75, 2.86, 0.8, 2.81, 0.72], "structure": {"cell_A": [[0.0, 4.409, 0.0], [-7.204, 0.0, 0.0], [0.0, 0.0, 50.4]], "symbols": "Ge S S Ge Ge S S Ge Ge S S Ge Ge S S Ge Ge S S Ge Ge S S Ge Ge S S Ge Ge S S Ge Ge S S Ge Ge S S Ge Fe Ni Fe Ni Fe Ni Fe Ni Fe Ni Fe Ni Fe Ni Fe Ni Fe Ni Fe Ni Fe Ni Fe Ni Fe Ni Fe Ni Fe Ni Fe Ni Fe Ni Fe Ni", "substrate_atoms": 40, "positions_from_the_learned_potential_A": [[-0.9, 2.65, 7.09], [-2.7, 4.25, 7.4], [-0.9, 2.06, 9.43], [-2.7, 0.46, 9.74], [-0.9, 3.83, 12.46], [-2.7, 2.24, 12.75], [-0.9, 0.03, 14.82], [-2.7, 1.63, 15.12], [-0.9, 2.78, 17.72], [-2.7, 4.38, 18.01], [-0.9, 2.17, 20.08], [-2.7, 0.58, 20.38], [-0.9, 3.83, 22.98], [-2.7, 2.24, 23.27], [-0.9, 0.03, 25.34], [-2.7, 1.63, 25.64], [-0.9, 2.79, 28.07], [-2.74, 4.29, 28.57], [-0.9, 2.13, 30.5], [-2.52, 0.53, 30.98], [-4.5, 2.65, 7.09], [-6.3, 4.25, 7.4], [-4.5, 2.06, 9.43], [-6.3, 0.46, 9.74], [-4.5, 3.83, 12.46], [-6.3, 2.24, 12.75], [-4.5, 0.03, 14.82], [-6.3, 1.63, 15.12], [-4.5, 2.78, 17.72], [-6.3, 4.38, 18.01], [-4.5, 2.17, 20.08], [-6.3, 0.58, 20.38], [-4.5, 3.83, 22.98], [-6.3, 2.24, 23.27], [-4.5, 0.03, 25.34], [-6.3, 1.63, 25.64], [-4.5, 2.68, 28.6], [-6.26, 4.3, 28.57], [-4.51, 2.67, 31.26], [-6.49, 0.53, 30.97], [-0.91, 0.37, 43.31], [-6.91, 2.57, 43.31], [-0.91, 3.31, 41.24], [-6.91, 1.1, 41.24], [-0.91, 1.84, 39.18], [-6.91, 4.04, 39.18], [-0.91, 0.37, 37.12], [-6.91, 2.58, 37.12], [-0.91, 3.31, 35.06], [-6.91, 1.11, 35.06], [-0.91, 1.84, 32.99], [-6.91, 4.05, 32.99], [-3.31, 0.37, 43.31], [-2.11, 2.57, 43.31], [-3.31, 3.31, 41.24], [-2.11, 1.1, 41.24], [-3.31, 1.84, 39.18], [-2.11, 4.04, 39.18], [-3.31, 0.37, 37.12], [-2.11, 2.58, 37.12], [-3.31, 3.31, 35.06], [-2.11, 1.11, 35.06], [-3.31, 1.84, 32.99], [-2.11, 4.05, 32.99], [-5.71, 0.37, 43.31], [-4.51, 2.57, 43.31], [-5.71, 3.31, 41.24], [-4.51, 1.1, 41.24], [-5.71, 1.84, 39.18], [-4.51, 4.04, 39.18], [-5.71, 0.37, 37.12], [-4.51, 2.58, 37.12], [-5.71, 3.31, 35.06], [-4.51, 1.11, 35.06], [-5.71, 1.84, 32.99], [-4.51, 4.05, 32.99]], "relaxed_positions_A": [[-0.9, 2.65, 7.09], [-2.7, 4.25, 7.4], [-0.9, 2.06, 9.43], [-2.7, 0.46, 9.74], [-0.9, 3.83, 12.46], [-2.7, 2.24, 12.75], [-0.9, 0.03, 14.82], [-2.7, 1.63, 15.12], [-0.9, 2.78, 17.72], [-2.7, 4.38, 18.01], [-0.9, 2.17, 20.08], [-2.7, 0.58, 20.38], [-0.9, 3.83, 22.98], [-2.7, 2.24, 23.27], [-0.9, 0.03, 25.34], [-2.7, 1.63, 25.64], [-0.9, 2.88, 28.11], [-2.75, 4.39, 28.54], [-0.9, 2.13, 30.44], [-2.58, 0.55, 31.01], [-4.5, 2.65, 7.09], [-6.3, 4.25, 7.4], [-4.5, 2.06, 9.43], [-6.3, 0.46, 9.74], [-4.5, 3.83, 12.46], [-6.3, 2.24, 12.75], [-4.5, 0.03, 14.82], [-6.3, 1.63, 15.12], [-4.5, 2.78, 17.72], [-6.3, 4.38, 18.01], [-4.5, 2.17, 20.08], [-6.3, 0.58, 20.38], [-4.5, 3.83, 22.98], [-6.3, 2.24, 23.27], [-4.5, 0.03, 25.34], [-6.3, 1.63, 25.64], [-4.51, 2.77, 28.4], [-6.26, 4.39, 28.54], [-4.51, 2.47, 31.03], [-6.43, 0.55, 31.01], [-0.91, 0.28, 43.26], [-6.91, 2.49, 43.26], [-0.91, 3.22, 41.2], [-6.91, 1.02, 41.2], [-0.91, 1.76, 39.13], [-6.91, 3.96, 39.13], [-0.91, 0.33, 37.09], [-6.91, 2.53, 37.1], [-0.91, 3.32, 35.07], [-6.91, 1.13, 35.05], [-0.91, 1.92, 33.0], [-6.93, 4.11, 33.07], [-3.31, 0.28, 43.26], [-2.11, 2.49, 43.26], [-3.31, 3.22, 41.2], [-2.11, 1.02, 41.2], [-3.31, 1.76, 39.13], [-2.11, 3.96, 39.13], [-3.31, 0.32, 37.07], [-2.11, 2.53, 37.1], [-3.32, 3.31, 35.04], [-2.11, 1.13, 35.05], [-3.31, 1.89, 33.04], [-2.09, 4.11, 33.06], [-5.71, 0.28, 43.26], [-4.51, 2.49, 43.26], [-5.71, 3.22, 41.2], [-4.51, 1.02, 41.2], [-5.71, 1.76, 39.13], [-4.51, 3.96, 39.13], [-5.71, 0.32, 37.07], [-4.51, 2.51, 37.08], [-5.7, 3.31, 35.04], [-4.51, 1.08, 35.01], [-5.71, 1.89, 33.04], [-4.51, 4.07, 32.9]], "largest_force_eV_per_A": 0.051}, "run_times": ["structure search with the learned potential PET-MAD and D3 (76 atoms): 113 s on 16 vCPUs (AMD EPYC).", "r²SCAN+rVV10 potentials and edges of a bulk crystal in our DFT code (8 atoms): 6 s on 16 vCPUs (Intel Xeon).", "HSE06 band edges of a bulk crystal in our DFT code (8 atoms): 6 s on 16 vCPUs (AMD EPYC).", "r²SCAN+rVV10 relaxation of a slab in our DFT code, 3 runs (36 to 76 atoms): 40 to 721 s each on 16 vCPUs (AMD EPYC, Intel Xeon).", "r²SCAN+rVV10 single point of a slab in our DFT code (76 atoms): 477 s on 60 vCPUs (AMD EPYC).", "r²SCAN+rVV10 single point of a slab in our DFT code, 2 runs (36 to 40 atoms): 41 to 110 s each on 16 vCPUs (AMD EPYC)."]}